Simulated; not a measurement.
{"material": "Fm-3m YN(100) on Fm-3m MgO(100)", "family": "junctions of semiconductors and insulators", "design": {"substrate": "MgO", "film": "YN", "fit": 1}, "method": "One abrupt interface between two stoichiometric slabs in vacuum, at 0 K, with the film strained to the substrate. Indices are on the axes of each space group's standard setting. Each crystal was relaxed beforehand in r²SCAN+rVV10 in VASP. The learned potential PET-MAD ranked its faces and endings, and with D3 chose the arrangement, and but for magnetic metals and some other magnets set the film's thinning and inner displacements and each slab's far face, which DFT holds as they are. r²SCAN+rVV10 in our DFT code (PAW, 480 eV, dipole correction) relaxed up to 6 Å on each side of the interface, and the same atoms of each slab alone, for up to three pairs of endings. The values are those of the pair with the highest work of separation less the cost of its two cuts, which is the potential's less what the bare slabs gain in DFT. Band edges are those of the unstrained bulk crystals in HSE06, plus any spin–orbit shift from r²SCAN in VASP, lined up by the atoms' potentials in each slab's middle, and followed to the interface along any field there.", "check_against_measurements": {"summary": "The valence offsets were compared with published measurements on 103 pairs, whatever face was measured, and the conduction offsets on 40, many of them derived from measured gaps. They were 0.91 and 0.93 eV off (root mean square). Half of the valence offsets were within 0.38 eV, but 19 missed by over 1 eV, and the worst by 3.9 eV. Sorted afterwards, those with a face that is said to be made neutral by a partly filled plane, or with a warning of a field, did no better than predicting no change, and those with a gap of over 6 eV were about 1.2 eV off. The work and the dipole are unchecked. About a fifth of the library was added after this comparison: most of its magnets, ordered alloys and semimetals, every crystal of over 24 atoms, and those with Pr, Nd or a noble gas.", "properties": {"valence offset": {"bar": "missed, with a mean error in a change of 0.92 eV, against a bar of 0.35 and 1.76 for predicting no change", "least_change_taken_as_resolved": "0.95 eV"}, "conduction offset": {"bar": "missed, with a mean error in a change of 0.70 eV, against a bar of 0.35 and 1.42 for predicting no change", "least_change_taken_as_resolved": "0.95 eV"}}}, "known_limit": "Our DFT code often warns that a k-mesh, which is shifted off Γ, lacks the crystal's symmetry. For 107 bulk crystals with that warning, the HSE06 gaps were within 0.1 eV of VASP's. Its effect on the slabs is untested.", "warnings": ["Nothing tests how far the two crystals would react in time, or whether this interface could be grown. Other faces, endings or oxygen contents can give very different values."], "substrate": {"formula": "MgO", "space_group": "Fm-3m", "lattice_lengths_A": [4.185, 4.185, 4.185], "face": "(100)", "cells_in_the_ending": 1, "outer_planes_before_relaxing": "MgO, MgO at 2.1 Å", "on_the_relaxed_bare_face": "each element's outermost atom lies at a depth of 0.0 Å for O and 0.0 Å for Mg", "hse06_gap_eV": 6.69, "r2scan_rvv10_gap_without_spin_orbit_coupling_eV": 5.78, "spin_orbit_coupling_included": false, "bare_ionisation_energy_eV": 6.3, "bare_electron_affinity_eV": -0.39}, "film": {"formula": "YN", "space_group": "Fm-3m", "lattice_lengths_A": [4.887, 4.887, 4.887], "face": "(100)", "cells_in_the_ending": 1, "outer_planes_before_relaxing": "YN, YN at 2.4 Å", "on_the_relaxed_bare_face": "each element's outermost atom lies at a depth of 0.0 Å for Y and 0.1 Å for N", "note": "The lattice lengths are the unstrained crystal's, and the bare levels the strained film's.", "hse06_gap_eV": 1.06, "r2scan_rvv10_gap_without_spin_orbit_coupling_eV": 0.55, "spin_orbit_coupling_included": true, "bare_ionisation_energy_eV": 3.3, "bare_electron_affinity_eV": 2.23}, "fit": "4 cells of YN(100) on 5 of MgO(100), with [01-1] along [01-3], in 43.8 Å² and 170 atoms; the film is strained by −4.3% and −4.3% in the plane and +1.9% along its normal", "values": {"valence_offset_eV": 3.17, "conduction_offset_eV": -2.46, "work_of_separation_J_per_m2": 0.52, "shortest_distance_across_A": 2.54, "interface_dipole_eV": 0.17, "alignment": "straddling (type I), with the lower conduction edge in YN and the higher valence edge in YN"}, "standard_errors": {}, "definitions": {"valence_offset_eV": "The film's valence edge less the substrate's.", "conduction_offset_eV": "The film's conduction edge less the substrate's.", "work_of_separation_J_per_m2": "The energy to part the interface into two relaxed slabs, with the film still strained.", "shortest_distance_across_A": "The shortest distance between an atom of the substrate and one of the film.", "interface_dipole_eV": "How far joining raises the film's levels against the substrate's, from where a common vacuum level puts them."}, "search": ["the learned potential PET-MAD, with D3's dispersion, relaxed 32 placings, and has a work of separation of 0.70 J/m² for this one", "MgO ends, before relaxing and in one cell of its face, in MgO, MgO at 2.1 Å", "YN ends, before relaxing and in one cell of its face, in YN, YN at 2.4 Å"], "other_endings": [], "bonding": "shortest distance across 2.54 Å (N–Mg, the film's atom first); contacts within 1.17 times their covalent radii and 0.7 Å of both atoms' shortest: Y–O 2.3 per nm² at 2.97 Å, Y–Mg 13.7 per nm² at 3.23–3.82 Å", "structure": {"cell_A": [[2.959, 5.918, 0.0], [-5.918, 2.959, 0.0], [0.0, 0.0, 56.0]], "symbols": "Mg O Mg O Mg O Mg O Mg O Mg O Mg O Mg O Mg O Mg O Mg O Mg O Mg O Mg O Mg O Mg O Mg O Mg O Mg O Mg O Mg O Mg O Mg O Mg O Mg O Mg O Mg O Mg O Mg O Mg O Mg O Mg O Mg O Mg O Mg O Mg O Mg O Mg O Mg O Mg O Mg O Mg O Mg O Mg O Mg O Y N Y N Y N Y N Y N Y N Y N Y N Y N Y N Y N Y N Y N Y N Y N Y N Y N Y N Y N Y N Y N Y N Y N Y N Y N Y N Y N Y N Y N Y N Y N Y N Y N Y N Y N Y N Y N Y N Y N Y N", "substrate_atoms": 90, "positions_from_the_learned_potential_A": [[-2.96, 2.96, 6.96], [-1.48, 4.44, 6.95], [-1.48, 4.44, 9.05], [-2.96, 2.96, 9.07], [-0.0, 5.92, 11.14], [-1.48, 4.44, 11.16], [-1.48, 4.44, 13.24], [-2.96, 5.92, 13.24], [-2.96, 2.96, 15.34], [-1.48, 4.44, 15.34], [-1.48, 4.44, 17.43], [-0.0, 2.96, 17.43], [-2.97, 2.96, 19.53], [-1.48, 4.43, 19.52], [-1.51, 4.45, 21.63], [-2.98, 2.96, 21.61], [-2.99, 2.92, 23.67], [-1.5, 4.39, 23.78], [-2.96, 5.92, 6.96], [-1.48, 7.4, 6.95], [-1.48, 7.4, 9.05], [-2.96, 5.92, 9.07], [-2.96, 2.96, 11.14], [-1.48, 7.4, 11.16], [-1.48, 7.4, 13.24], [-2.96, 8.88, 13.24], [-2.96, 5.92, 15.34], [-1.48, 7.4, 15.34], [-1.48, 7.4, 17.43], [-0.0, 5.92, 17.43], [-2.96, 5.92, 19.52], [-1.47, 7.39, 19.52], [-1.5, 7.36, 21.63], [-2.96, 5.91, 21.59], [-2.93, 5.91, 24.12], [-1.44, 7.36, 23.76], [2.96, 5.92, 6.96], [-4.44, 4.44, 6.95], [-4.44, 4.44, 9.05], [2.96, 5.92, 9.07], [-2.96, 5.92, 11.14], [-4.44, 4.44, 11.16], [-4.44, 4.44, 13.24], [0.0, 2.96, 13.24], [0.0, 0.0, 15.34], [-4.44, 4.44, 15.34], [-4.44, 4.44, 17.43], [-2.96, 2.96, 17.43], [-5.91, 2.96, 19.53], [-4.44, 4.44, 19.51], [-4.42, 4.47, 21.63], [-5.9, 2.96, 21.61], [-5.9, 2.99, 23.66], [-4.48, 4.47, 23.8], [-0.0, 2.96, 6.96], [1.48, 4.44, 6.95], [1.48, 4.44, 9.05], [-0.0, 2.96, 9.07], [2.96, 5.92, 11.14], [1.48, 4.44, 11.16], [1.48, 4.44, 13.24], [0.0, 5.92, 13.24], [0.0, 2.96, 15.34], [1.48, 4.44, 15.34], [1.48, 4.44, 17.43], [-2.96, 5.92, 17.43], [0.0, 2.97, 19.53], [1.49, 4.44, 19.51], [1.52, 4.42, 21.63], [0.01, 2.98, 21.61], [-0.02, 2.98, 23.67], [1.53, 4.48, 23.78], [-0.0, 5.92, 6.96], [-1.48, 1.48, 6.95], [-1.48, 1.48, 9.05], [-0.0, 5.92, 9.07], [-0.0, 2.96, 11.14], [-1.48, 1.48, 11.16], [-1.48, 1.48, 13.24], [-2.96, 2.96, 13.24], [0.0, 5.92, 15.34], [-1.48, 1.48, 15.34], [-1.48, 1.48, 17.43], [2.96, 5.92, 17.43], [0.0, 5.91, 19.53], [-1.48, 1.48, 19.52], [-1.48, 1.48, 21.59], [0.0, 5.9, 21.6], [0.04, 5.9, 23.65], [-1.48, 1.48, 23.62], [-4.35, 2.88, 49.05], [-2.13, 3.62, 48.99], [2.31, 5.1, 46.6], [-4.35, 2.88, 46.61], [-4.35, 2.88, 44.1], [-0.65, 6.57, 44.1], [-2.13, 3.62, 41.61], [-4.35, 2.88, 41.61], [-4.35, 2.88, 39.12], [0.83, 2.14, 39.12], [2.31, 5.1, 36.63], [-4.35, 2.88, 36.63], [-4.35, 2.88, 34.14], [-0.65, 6.57, 34.14], [2.31, 5.1, 31.65], [-4.35, 2.88, 31.65], [-4.35, 2.88, 29.15], [0.84, 2.14, 29.12], [2.26, 5.08, 26.71], [-4.34, 2.88, 26.82], [-2.87, 5.83, 49.05], [-0.65, 6.58, 48.99], [0.83, 2.14, 46.6], [-2.87, 5.84, 46.61], [-2.87, 5.84, 44.1], [-2.13, 3.62, 44.1], [-0.65, 6.57, 41.61], [-2.87, 5.84, 41.61], [-2.87, 5.84, 39.12], [2.31, 5.1, 39.12], [0.83, 2.14, 36.63], [-2.87, 5.84, 36.63], [-2.87, 5.84, 34.14], [-2.13, 3.62, 34.14], [0.83, 2.14, 31.65], [-2.87, 5.84, 31.65], [-2.87, 5.84, 29.17], [2.31, 5.08, 29.12], [0.84, 2.09, 26.69], [-2.88, 5.85, 26.48], [-1.39, 1.4, 49.05], [0.83, 2.14, 48.99], [-0.65, 6.57, 46.6], [-1.39, 1.4, 46.61], [-1.39, 1.4, 44.1], [2.31, 5.1, 44.1], [0.83, 2.14, 41.61], [-1.39, 1.4, 41.61], [-1.39, 1.4, 39.12], [-2.13, 3.62, 39.12], [-0.65, 6.57, 36.63], [-1.39, 1.4, 36.63], [-1.39, 1.4, 34.14], [2.31, 5.1, 34.14], [-0.65, 6.57, 31.65], [-1.39, 1.4, 31.65], [-1.39, 1.4, 29.15], [-2.13, 3.63, 29.12], [-0.67, 6.62, 26.73], [-1.39, 1.39, 26.79], [0.09, 4.36, 49.05], [2.31, 5.1, 48.99], [-2.13, 3.62, 46.6], [0.09, 4.36, 46.61], [0.09, 4.36, 44.1], [0.83, 2.14, 44.1], [2.31, 5.1, 41.61], [0.09, 4.36, 41.61], [0.09, 4.36, 39.12], [-0.65, 6.57, 39.12], [-2.13, 3.62, 36.63], [0.09, 4.36, 36.63], [0.09, 4.36, 34.14], [0.83, 2.14, 34.14], [-2.13, 3.62, 31.65], [0.09, 4.36, 31.65], [0.09, 4.35, 29.15], [-0.67, 6.58, 29.12], [-2.09, 3.63, 26.71], [0.08, 4.35, 26.82]], "relaxed_positions_A": [[-2.96, 2.96, 6.96], [-1.48, 4.44, 6.95], [-1.48, 4.44, 9.05], [-2.96, 2.96, 9.07], [-0.0, 5.92, 11.14], [-1.48, 4.44, 11.16], [-1.48, 4.44, 13.24], [-2.96, 5.92, 13.24], [-2.96, 2.96, 15.34], [-1.48, 4.44, 15.34], [-1.48, 4.44, 17.43], [0.0, 2.96, 17.43], [-2.97, 2.96, 19.53], [-1.48, 4.43, 19.53], [-1.51, 4.45, 21.64], [-2.98, 2.96, 21.62], [-2.99, 2.92, 23.67], [-1.51, 4.39, 23.8], [-2.96, 5.92, 6.96], [-1.48, 7.4, 6.95], [-1.48, 7.4, 9.05], [-2.96, 5.92, 9.07], [-2.96, 2.96, 11.14], [-1.48, 7.4, 11.16], [-1.48, 7.4, 13.24], [-2.96, 8.88, 13.24], [-2.96, 5.92, 15.34], [-1.48, 7.4, 15.34], [-1.48, 7.4, 17.43], [0.0, 5.92, 17.43], [-2.96, 5.92, 19.52], [-1.48, 7.39, 19.53], [-1.49, 7.37, 21.64], [-2.96, 5.91, 21.63], [-2.94, 5.91, 24.05], [-1.44, 7.36, 23.79], [2.96, 5.92, 6.96], [-4.44, 4.44, 6.95], [-4.44, 4.44, 9.05], [2.96, 5.92, 9.07], [-2.96, 5.92, 11.14], [-4.44, 4.44, 11.16], [-4.44, 4.44, 13.24], [0.0, 2.96, 13.24], [0.0, 0.0, 15.34], [-4.44, 4.44, 15.34], [-4.44, 4.44, 17.43], [-2.96, 2.96, 17.43], [-5.91, 2.96, 19.53], [-4.44, 4.44, 19.53], [-4.42, 4.47, 21.64], [-5.9, 2.96, 21.62], [-5.9, 3.0, 23.67], [-4.48, 4.48, 23.83], [-0.0, 2.96, 6.96], [1.48, 4.44, 6.95], [1.48, 4.44, 9.05], [-0.0, 2.96, 9.07], [2.96, 5.92, 11.14], [1.48, 4.44, 11.16], [1.48, 4.44, 13.24], [0.0, 5.92, 13.24], [0.0, 2.96, 15.34], [1.48, 4.44, 15.34], [1.48, 4.44, 17.43], [-2.96, 5.92, 17.43], [0.0, 2.97, 19.53], [1.49, 4.44, 19.53], [1.51, 4.42, 21.64], [0.01, 2.98, 21.63], [-0.03, 2.99, 23.68], [1.53, 4.48, 23.8], [-0.0, 5.92, 6.96], [-1.48, 1.48, 6.95], [-1.48, 1.48, 9.05], [-0.0, 5.92, 9.07], [-0.0, 2.96, 11.14], [-1.48, 1.48, 11.16], [-1.48, 1.48, 13.24], [-2.96, 2.96, 13.24], [0.0, 5.92, 15.34], [-1.48, 1.48, 15.34], [-1.48, 1.48, 17.43], [2.96, 5.92, 17.43], [0.0, 5.91, 19.53], [-1.48, 1.48, 19.53], [-1.48, 1.48, 21.6], [0.0, 5.89, 21.62], [0.04, 5.9, 23.66], [-1.49, 1.48, 23.64], [-4.36, 2.88, 49.07], [-2.14, 3.62, 49.01], [2.3, 5.1, 46.62], [-4.36, 2.88, 46.63], [-4.35, 2.88, 44.12], [-0.66, 6.58, 44.12], [-2.14, 3.62, 41.63], [-4.35, 2.88, 41.63], [-4.35, 2.88, 39.14], [0.82, 2.14, 39.14], [2.3, 5.1, 36.65], [-4.35, 2.88, 36.65], [-4.35, 2.88, 34.16], [-0.66, 6.58, 34.16], [2.3, 5.1, 31.67], [-4.35, 2.88, 31.67], [-4.36, 2.88, 29.17], [0.83, 2.14, 29.16], [2.25, 5.08, 26.71], [-4.35, 2.88, 26.82], [-2.88, 5.84, 49.07], [-0.66, 6.58, 49.01], [0.82, 2.14, 46.62], [-2.88, 5.84, 46.63], [-2.88, 5.84, 44.12], [-2.14, 3.62, 44.12], [-0.66, 6.58, 41.63], [-2.88, 5.84, 41.63], [-2.88, 5.84, 39.14], [2.3, 5.1, 39.14], [0.82, 2.14, 36.65], [-2.88, 5.84, 36.65], [-2.88, 5.84, 34.16], [-2.14, 3.62, 34.16], [0.82, 2.14, 31.67], [-2.88, 5.84, 31.67], [-2.88, 5.84, 29.18], [2.3, 5.09, 29.15], [0.84, 2.08, 26.69], [-2.88, 5.84, 26.59], [-1.4, 1.4, 49.07], [0.82, 2.14, 49.01], [-0.66, 6.58, 46.62], [-1.4, 1.4, 46.63], [-1.4, 1.4, 44.12], [2.3, 5.1, 44.12], [0.82, 2.14, 41.63], [-1.4, 1.4, 41.63], [-1.4, 1.4, 39.14], [-2.14, 3.62, 39.14], [-0.66, 6.58, 36.65], [-1.4, 1.4, 36.65], [-1.4, 1.4, 34.16], [2.3, 5.1, 34.16], [-0.66, 6.58, 31.67], [-1.4, 1.4, 31.67], [-1.39, 1.4, 29.17], [-2.13, 3.63, 29.15], [-0.67, 6.63, 26.73], [-1.39, 1.4, 26.8], [0.08, 4.36, 49.07], [2.3, 5.1, 49.01], [-2.13, 3.62, 46.62], [0.08, 4.36, 46.63], [0.08, 4.36, 44.12], [0.82, 2.14, 44.12], [2.3, 5.1, 41.63], [0.08, 4.36, 41.63], [0.08, 4.36, 39.14], [-0.66, 6.58, 39.14], [-2.14, 3.62, 36.65], [0.08, 4.36, 36.65], [0.08, 4.36, 34.16], [0.82, 2.14, 34.16], [-2.14, 3.62, 31.67], [0.08, 4.36, 31.67], [0.08, 4.35, 29.17], [-0.67, 6.58, 29.15], [-2.09, 3.63, 26.71], [0.08, 4.35, 26.82]], "largest_force_eV_per_A": 0.046}, "notes_on_the_results": {"warnings": ["In the slab of YN, the elements' potentials have shifted from the bulk's by amounts that differ by 0.38 eV, and their mean places its edges."]}, "run_times": ["structure search with the learned potential PET-MAD and D3 (170 atoms): 143 s on 16 vCPUs (AMD EPYC).", "r²SCAN+rVV10 potentials and edges of a bulk crystal in our DFT code, 2 runs (2 atoms): 4 to 6 s each on 16 vCPUs (AMD EPYC, Intel Xeon).", "HSE06 band edges of a bulk crystal in our DFT code, 2 runs (2 atoms): 4 to 5 s each on 16 vCPUs (AMD EPYC).", "r²SCAN+rVV10 relaxation of a slab in our DFT code, 3 runs (80 to 170 atoms): 67 to 1,148 s each on 16 vCPUs (AMD EPYC).", "r²SCAN+rVV10 single point of a slab in our DFT code, 3 runs (80 to 170 atoms): 34 to 256 s each on 16 vCPUs (AMD EPYC, Intel Xeon)."]}